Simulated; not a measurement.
{"what": "One Ar atom of 35 eV hits bare amorphous InGaZnO₄, along the normal, as an ion from a plasma would", "aimed_at": "a point 0.1 Å from the middle of the widest gap between the top atoms", "series": "Other records change one of the energy, the projectile, the angle, the aim and the surface.", "method": "Born–Oppenheimer dynamics on r²SCAN forces from plane-wave PAW DFT in VASP, at a cutoff of 400 eV, with the PAW files O_GW_new, Zn_GW, In_d_GW, Ga_d_GW, H_GW and Ar_GW, the Γ point, Gaussian smearing of 0.08 eV and no dipole correction. Our script moved the atoms by velocity Verlet, with a varying time step. The slab was relaxed in r²SCAN, to forces of 0.04 eV/Å, and starts at rest, with no thermal or zero-point motion. The Ar arrives as a neutral atom with 35 eV far from the surface, and stands for an ion that has been neutralised on its way in. The atoms at the slab's back are on weak springs, with friction and a mass of at least 16 daltons, so that they take up the shock as a deep solid would. Atoms over 6.1 Å to the side of the first contact have a weaker friction, which takes up what would have spread sideways, unless the projectile has touched them or they're off their sites. Spin-polarised states are tried as atoms come loose. They're also tried every 70 steps while a bond is broken. If a trial's state is lower, and the atom or group that gains the moment is loose, that gets the difference back as motion, having been pulled back by too high a state. Otherwise the difference is lost. Whatever comes clear of the slab is taken out of the cell, and its energy is corrected for the rest of its way by calculating it and the slab apart. The run ends 60 fs after the last atom had 1 eV or was on its way out, or at a limit of time or steps. It goes on for up to 510 fs after the hardest collision while a halogen, or a projectile heavier than He, is driven in and most of the energy is potential, since it may then rebound. If a bond has changed, an atom other than H is over 2 Å from its place, or the slab has gained or lost an atom, it's then relaxed with its back held, which is a sudden quench.", "surface": "The slab was cut from a glass that the learned potential PET-MAD-S 1.6 quenched from the melt, and that r²SCAN+rVV10 relaxed to zero stress. Its lower part is held, and carries three split water molecules. That potential placed the water, and annealed the slab, and r²SCAN+rVV10 then chose among several forms. This is one patch of 1.2 nm² of one glass, whose sites differ from each other and from other patches'. For this impact it was repeated sideways, to 2 times the area. The cell is Ga₂₄In₂₄Zn₂₄O₁₀₂H₁₂, over 233 Å², and 11.4 Å thick. Here only 40 atoms count as its back, and the rest are free.", "known_errors": "This is one trajectory, and no yield or mean. The first collision changes smoothly with the aim and the energy, but what leaves and what damage stays can change wholly with a shift of a few tenths of an Å, as a real surface's vibrations would bring. The surface is undamaged, where one under a plasma is soon disordered. The electrons stay in their ground state, so an ion's neutralisation energy and any heating of the electrons are left out. Along the part of its path that lies no more than 1 Å outside the slab, Lindhard and Scharff's formula puts the projectile's loss to them at 3.6 eV (10% of its energy), which is only a rough guide for so slow an atom. The usual cells' sizes and frictions were tested with the learned potential NEP89 and a ZBL repulsion, on 780 impacts of Ar at 25 to 75 eV on 13 surfaces, against cells of about 800 to 1,500 atoms, which for the amorphous ones were wider but no deeper. The projectile's fate was the same in 97%, and the energy that it kept differed by a mean 0.4% of the impact's. Where either cell lost an atom off its top, both lost as many in about 70%. The counts of broken bonds differed by 28% of their mean. This sort of impact hasn't been checked against measurements.", "depths": "Depths count down from the host's top, which is the highest atom of its own elements in the slab at rest, outside any loose molecule, and are negative above that. Bonds are judged by distance.", "first_atoms_near_the_line_of_flight_in_r²SCAN": [{"atom": "O", "depth_Å": 1.79, "off_the_line_by_Å": 1.13, "bonded_to": "3 Zn", "its_shortest_bond_Å": 1.83, "Bader_charge_e": -1.18}, {"atom": "Zn", "depth_Å": 2.44, "off_the_line_by_Å": 1.83, "bonded_to": "4 O", "its_shortest_bond_Å": 1.85, "Bader_charge_e": 1.25}, {"atom": "Zn", "depth_Å": 3.12, "off_the_line_by_Å": 1.03, "bonded_to": "4 O", "its_shortest_bond_Å": 1.9, "Bader_charge_e": 1.29}, {"atom": "O", "depth_Å": 4.2, "off_the_line_by_Å": 1.05, "bonded_to": "1 Ga and 3 Zn", "its_shortest_bond_Å": 1.87, "Bader_charge_e": -1.28}], "outcome_in_r²SCAN": "The Ar is reflected, and keeps 1.57 eV (4.5% of its energy). Nothing else leaves within 432 fs. Once relaxed, atoms of the slab that have moved by over 1 Å: 2 In, 3 Zn and 3 O (the deepest began 5.5 Å beneath the host's top). The furthest move is 2.58 Å. Bonds between its remaining atoms that are broken: 5 In–O, 4 Zn–O and 1 Ga–O. New ones: 8 In–O, 4 Zn–O and 1 Ga–O (1.86 to 2.53 Å).", "the_trajectory_in_r²SCAN": {"fs": 432, "steps": 178, "the_projectile's_greatest_depth_Å": 3.82, "its_closest_approaches_Å": {"Ga": 2.56, "In": 1.79, "O": 1.68, "Zn": 1.7}, "what_came_clear": [{"what": "Ar", "through": "the top", "clear_after_fs": 372, "kinetic_energy_far_away_eV": 1.57, "degrees_from_the_normal": 17, "turned_by_degrees": 163, "cost_of_the_rest_of_its_way_when_taken_out_eV": 0.03}], "greatest_kinetic_energy_of_one_of_the_slab's_atoms_eV": {"O": {"in_the_trajectory": 7.54, "from_a_head-on_collision_of_two_free_atoms": 28.59}, "In": {"in_the_trajectory": 6.13, "from_a_head-on_collision_of_two_free_atoms": 26.81}, "Ga": {"in_the_trajectory": 0.98, "from_a_head-on_collision_of_two_free_atoms": 32.42}, "Zn": {"in_the_trajectory": 3.29, "from_a_head-on_collision_of_two_free_atoms": 32.96}}, "where_the_energy_is_at_the_end_eV": {"the_motion_of_all_that_left": 1.57, "the_motion_of_all_that_stayed": 10.5, "potential_energy": 11.9, "taken_up_by_friction": 10.43, "lost_by_the_total's_error": 0.59}, "some_steps": {"columns": ["fs", "the projectile's depth, Å", "its kinetic energy, eV", "its nearest atom, Å", "the slab's kinetic energy, eV", "the potential energy, eV"], "rows": [[1.0, -1.32, 35.02, "O 3.31", 0.0, -0.02], [6.0, -0.67, 34.86, "O 2.71", 0.0, 0.13], [11.0, -0.02, 33.58, "O 2.15", 0.04, 1.34], [16.3, 0.62, 28.63, "O 1.74", 0.9, 5.42], [22.1, 1.26, 22.61, "O 1.77", 5.24, 7.05], [28.5, 1.85, 18.64, "Zn 1.76", 8.37, 7.89], [35.4, 2.34, 16.06, "Zn 1.77", 10.42, 8.4], [42.7, 2.73, 16.18, "O 2.19", 9.58, 9.07], [65.2, 3.5, 1.21, "In 1.79", 14.5, 19.11], [83.4, 3.69, 2.88, "O 2.61", 18.3, 13.54], [181.5, 3.31, 0.69, "Zn 2.58", 12.75, 19.06], [261.7, 1.46, 1.8, "Zn 2.76", 11.95, 16.19], [351.0, -1.05, 1.64, "Zn 3.78", 10.53, 14.57], [392.9, null, null, null, 10.15, 13.56]]}}, "the_hardest_collision": {"about": "The step with the greatest force on the projectile, before anything had left. Its potential energy counts from the slab at rest and the projectile far away, and is a single point in each method on r²SCAN's structures.", "fs": 65.2, "depth_Å": 3.5, "nearest_atom": "In", "distance_Å": 1.79, "r²SCAN_force_eV_per_Å": 27.9, "the_projectile's_kinetic_energy_eV": 1.21, "potential_energy_eV": {"r²SCAN": 19.12, "r²SCAN+rVV10": 18.71, "PBEsol": 17.89, "RPBE": 19.92}, "the_methods'_spread": "2.03 eV, which is 6% of the impact's energy"}, "afterwards": {"about": "The slab was relaxed in r²SCAN to forces of 0.07 eV/Å, which can leave a few tenths of an eV of strain. The lasting energy is that of this slab, and of each atom or group that was taken out, relaxed and at rest, over the untouched slab's and the free projectile's. The other methods' are single points on r²SCAN's structures.", "lasting_energy_eV (negative is downhill)": {"r²SCAN": 3.16, "r²SCAN+rVV10": 3.21, "PBEsol": 2.85, "RPBE": 2.57}, "methods_on_its_sign": "they agree", "starting_places_with_no_like_atom_within_1_Å": "2 In, 3 Zn and 3 O", "the_furthest_moves_of_over_1_Å": ["O from -0.92 -0.65 -1.79 to -2.76 -1.45 -3.41", "Zn from 0.45 -0.93 -3.12 to 1.30 -2.68 -3.30", "In from -1.09 -4.02 -4.23 to -1.80 -2.77 -4.77", "In from 3.28 2.55 -3.80 to 4.65 2.94 -4.34", "O from 1.24 3.05 -3.59 to 0.65 4.23 -4.19", "Zn from -2.62 -1.33 -1.62 to -3.79 -1.38 -1.81", "Zn from -1.02 -0.40 -5.52 to -0.01 0.09 -5.37", "O from -3.58 0.21 -2.61 to -3.48 0.49 -1.60"]}, "starting_structure": {"about": "36 atoms at and beneath the first contact, relaxed in r²SCAN. All places are in Cartesian Å, with x and y from the aim, and z from the host's top. The line of flight crosses x = y = 0 at z = -1.18.", "cell": [[-10.511, 10.751, 0.0], [-11.147, -10.751, 0.0], [0.0, 0.0, 25.4]], "r²SCAN_gap_on_these_k-points_eV": 2.0, "atoms": ["O 3.98 -1.50 -0.42", "O -3.83 -2.51 -0.95", "O 0.80 4.60 -0.99", "In -1.17 4.45 -1.18", "Zn -2.62 -1.33 -1.62", "O -0.92 -0.65 -1.79", "Ga 3.59 -0.49 -1.89", "Zn -4.92 1.49 -2.03", "O 4.03 1.27 -2.21", "O -1.75 2.87 -2.40", "Zn -1.50 1.04 -2.44", "Ga 1.57 4.63 -2.59", "O -3.58 0.21 -2.61", "O -2.23 -4.68 -2.60", "O 4.91 -1.54 -2.88", "Zn 0.45 -0.93 -3.12", "O 2.34 -0.97 -3.20", "O 1.24 3.05 -3.59", "In 3.28 2.55 -3.80", "In -3.26 3.42 -3.81", "O 0.81 -4.81 -3.82", "O -0.57 0.89 -4.20", "In -1.09 -4.02 -4.23", "Ga 3.67 -1.86 -4.32", "Ga -4.04 -0.12 -4.41", "O -0.22 -2.09 -4.57", "Ga -0.19 2.65 -4.69", "O -3.92 1.68 -4.96", "O -1.60 3.88 -5.02", "O 3.43 1.43 -5.46", "O -2.82 -0.97 -5.48", "Zn -1.02 -0.40 -5.52", "O 2.85 -1.63 -6.06", "Zn 0.93 -2.24 -6.11", "O 0.55 2.35 -6.38", "O 0.01 -0.75 -7.24"]}, "run_times": ["r²SCAN relaxation in VASP, 2 runs (186 atoms): 4,363 to 9,011 s each on 32 vCPUs (AMD EPYC).", "single points of a free atom or molecule in VASP, in several spin states (r²SCAN) (1 atoms): 32 s on 16 vCPUs (AMD EPYC).", "a leg of a r²SCAN trajectory in VASP, 10 runs (187 atoms): 6,280 to 7,643 s each on 32 vCPUs (AMD EPYC, Intel Xeon).", "r²SCAN relaxation in VASP, after an impact (186 atoms): 12,866 s on 32 vCPUs (AMD EPYC).", "single points in VASP (r²SCAN, r²SCAN+rVV10, PBEsol, RPBE), 3 runs (186 to 187 atoms): 1,738 to 2,026 s each on 32 vCPUs (AMD EPYC, Intel Xeon).", "single points of a free atom or molecule in VASP, in several spin states (r²SCAN, r²SCAN+rVV10, PBEsol, RPBE) (1 atoms): 54 s on 16 vCPUs (AMD EPYC).", "r²SCAN single point in VASP, with Bader's charges by critic2 (186 atoms): 1,355 s on 32 vCPUs (AMD EPYC).", "PBEsol relaxation in VASP (186 atoms): 3,824 s on 32 vCPUs (AMD EPYC).", "single points of a free atom or molecule in VASP, in several spin states (PBEsol) (1 atoms): 13 s on 16 vCPUs (AMD EPYC).", "a leg of a PBEsol trajectory in VASP, 5 runs (187 atoms): 5,320 to 7,366 s each on 32 vCPUs (AMD EPYC, Intel Xeon).", "PBEsol relaxation in VASP, after an impact (186 atoms): 7,741 s on 32 vCPUs (AMD EPYC).", "RPBE relaxation in VASP, 2 runs (186 atoms): 3,801 to 13,250 s each on 32 vCPUs (AMD EPYC).", "single points of a free atom or molecule in VASP, in several spin states (RPBE) (1 atoms): 24 s on 16 vCPUs (AMD EPYC).", "a leg of a RPBE trajectory in VASP, 11 runs (187 atoms): 3,585 to 7,620 s each on 32 vCPUs (AMD EPYC, Intel Xeon).", "RPBE relaxation in VASP, after an impact, 2 runs (186 to 187 atoms): 5,619 to 12,242 s each on 32 vCPUs (AMD EPYC)."]}